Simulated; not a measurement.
{"material": "Pnnm Pd₂B(010) on Fm-3m CaTe(100)", "family": "metals on semiconductors and insulators", "design": {"substrate": "CaTe", "film": "Pd2B", "fit": 1}, "method": "One abrupt interface between two stoichiometric slabs in vacuum, at 0 K, with the film strained to the substrate. Indices are on the axes of each space group's standard setting. Each crystal was relaxed beforehand in r²SCAN+rVV10 in VASP. The learned potential PET-MAD ranked its faces and endings, and with D3 chose the arrangement, and but for magnetic metals and some other magnets set the film's thinning and inner displacements and each slab's far face, which DFT holds as they are. r²SCAN+rVV10 in our DFT code (PAW, 480 eV, dipole correction) relaxed up to 6 Å on each side of the interface, and the same atoms of each slab alone, for up to three pairs of endings. The values are those of the pair with the highest work of separation less the cost of its two cuts, which is the potential's less what the bare slabs gain in DFT. Band edges are those of the unstrained bulk crystals in HSE06, plus any spin–orbit shift from r²SCAN in VASP, lined up by the atoms' potentials in each slab's middle, and followed to the interface along any field there.", "check_against_measurements": {"summary": "The barriers were compared with published measurements on 249 pairs, whatever face was measured and with a pair's two barriers related by its measured gap, and were 0.45 eV off for electrons and 0.53 for holes (root mean square), with the largest misses on wide gaps. Their differences between two substrates under one metal beat predicting none, though for electrons only narrowly without the gaps of over 5 eV, but those between two metals on one substrate didn't: they were 0.44 eV off against 0.38, though 70% of those measured at 0.2 eV or more had the right sign. The works were compared with those of 62 pairs, mostly from liquid drops on ceramics or glass and then raised by 28% (the median by which the solid metals' calculated surface energies exceed their liquids' measured surface tensions), and were 0.76 J/m² too high on average, most of all on nitrides, SiC and diamond, and their differences were worse than predicting none (1.04 against 0.54 J/m²). The dipole is unchecked. Where two metals' barriers were calculated to differ by 0.65 eV or more, the measured difference was typically a third of that, so a ranking of metals is the calculation's, and may not hold in real contacts. The 25 electron barriers that were calculated at 0.6 eV or less, with 1.5 eV or more for holes, were 0.5 eV too low on average. About a fifth of the library was added after this comparison: most of its magnets, ordered alloys and semimetals, every crystal of over 24 atoms, and those with Pr, Nd or a noble gas. Eleven electron barriers with those metals, seven of them Cr's, were then 0.77 eV off, or 0.43 without Cr on BN, which was 2.2 eV too low. Three more were stopped unfinished.", "properties": {"electron barrier": {"bar": "missed, with an error in a change of substrate of 0.63 eV, against a bar of 0.40 and 1.31 for predicting no change", "least_change_taken_as_resolved": "0.65 eV"}, "hole barrier": {"bar": "missed, with an error in a change of substrate of 0.80 eV, against a bar of 0.40 and 1.71 for predicting no change", "least_change_taken_as_resolved": "0.8 eV"}}, "failed": {"a barrier's change between two metals on one substrate": "an error of 0.44 eV, against a bar of 0.40 and 0.38 for predicting no change", "work of separation": "an error in a change of 1.04 J/m², against a bar of 0.45 and 0.54 for predicting no change"}}, "known_limit": "Against measurements of liquid metals on crystals with a gap, this method's works of separation did worse than predicting no change. They are those of ideal, clean faces, and can be many times the measured ones, above all on diamond, SiC and nitrides. Our DFT code often warns that a k-mesh, which is shifted off Γ, lacks the crystal's symmetry. For 107 bulk crystals with that warning, the HSE06 gaps were within 0.1 eV of VASP's. Its effect on the slabs is untested.", "warnings": ["Nothing tests how far the two crystals would react in time, or whether this interface could be grown. Other faces, endings or oxygen contents can give very different values."], "substrate": {"formula": "CaTe", "space_group": "Fm-3m", "lattice_lengths_A": [6.36, 6.36, 6.36], "face": "(100)", "cells_in_the_ending": 1, "outer_planes_before_relaxing": "CaTe, CaTe at 3.2 Å", "on_the_relaxed_bare_face": "each element's outermost atom lies at a depth of 0.0 Å for Te and 0.2 Å for Ca", "hse06_gap_eV": 2.02, "r2scan_rvv10_gap_without_spin_orbit_coupling_eV": 1.9, "spin_orbit_coupling_included": true, "bare_ionisation_energy_eV": 4.67, "bare_electron_affinity_eV": 2.65}, "film": {"formula": "Pd2B", "space_group": "Pnnm", "lattice_lengths_A": [4.702, 5.133, 3.137], "face": "(010)", "cells_in_the_ending": 1, "outer_planes_before_relaxing": "Pd, B at 0.8 Å, Pd at 1.6 Å, Pd at 2.6 Å", "on_the_relaxed_bare_face": "each element's outermost atom lies at a depth of 0.0 Å for Pd and 0.5 Å for B", "note": "The lattice lengths are the unstrained crystal's, and the bare levels the strained film's.", "bare_work_function_eV": 4.63}, "fit": "4 cells of Pd₂B(010) on 3 of CaTe(100), with [001] along [001], in 60.7 Å² and 96 atoms; the film is strained by +1.5% and +1.4% in the plane and −1.9% along its normal", "values": {"electron_barrier_eV": 0.83, "hole_barrier_eV": 1.19, "work_of_separation_J_per_m2": 1.12, "shortest_distance_across_A": 2.85, "interface_dipole_eV": 1.15}, "standard_errors": {}, "definitions": {"electron_barrier_eV": "The substrate's conduction edge less the Fermi level.", "hole_barrier_eV": "The Fermi level less the substrate's valence edge.", "work_of_separation_J_per_m2": "The energy to part the interface into two relaxed slabs, with the film still strained.", "shortest_distance_across_A": "The shortest distance between an atom of the substrate and one of the film.", "interface_dipole_eV": "How far joining raises the film's levels against the substrate's, from where a common vacuum level puts them."}, "search": ["the learned potential PET-MAD, with D3's dispersion, relaxed 32 placings, and has a work of separation of 1.24 J/m² for this one", "CaTe ends, before relaxing and in one cell of its face, in CaTe, CaTe at 3.2 Å", "Pd₂B ends, before relaxing and in one cell of its face, in Pd, B at 0.8 Å, Pd at 1.6 Å, Pd at 2.6 Å"], "other_endings": [], "bonding": "shortest distance across 2.85 Å (Pd–Te, the film's atom first); contacts within 1.17 times their covalent radii and 0.7 Å of both atoms' shortest: Pd–Te 9.9 per nm² at 2.85–3.06 Å, Pd–Ca 9.9 per nm² at 2.96–3.16 Å, B–Ca 1.6 per nm² at 3.00 Å", "structure": {"cell_A": [[4.497, 4.497, 0.0], [-8.994, 4.497, 0.0], [0.0, 0.0, 43.2]], "symbols": "Ca Te Ca Te Ca Te Ca Te Ca Te Ca Te Ca Te Ca Te Ca Te Ca Te Ca Te Ca Te Ca Te Ca Te Ca Te Ca Te Ca Te Ca Te Pd B Pd Pd B Pd Pd B Pd Pd B Pd Pd B Pd Pd B Pd Pd B Pd Pd B Pd Pd B Pd Pd B Pd Pd B Pd Pd B Pd Pd B Pd Pd B Pd Pd B Pd Pd B Pd Pd B Pd Pd B Pd Pd B Pd Pd B Pd", "substrate_atoms": 36, "positions_from_the_learned_potential_A": [[-2.24, 6.74, 7.04], [-4.49, 4.5, 6.88], [-4.49, 4.5, 10.08], [-2.25, 6.75, 10.13], [-2.25, 6.75, 13.29], [-4.5, 4.5, 13.29], [-4.5, 4.5, 16.47], [-2.25, 6.75, 16.47], [-2.28, 6.78, 19.68], [-4.48, 4.48, 19.72], [-4.39, 4.38, 23.01], [-2.36, 6.85, 22.92], [-6.74, 6.74, 7.04], [-8.99, 4.5, 6.88], [-8.99, 4.5, 10.08], [-6.74, 6.75, 10.13], [2.25, 2.25, 13.29], [0.0, 0.0, 13.29], [0.0, 0.0, 16.47], [2.25, 2.25, 16.47], [-6.71, 6.71, 19.61], [-0.02, 0.02, 19.6], [-0.06, 0.05, 22.72], [-6.73, 6.72, 22.77], [-2.24, 2.25, 7.04], [0.0, 4.5, 6.88], [0.01, 4.5, 10.08], [-2.25, 2.25, 10.13], [-2.25, 2.25, 13.29], [0.0, 4.5, 13.29], [0.0, 4.5, 16.47], [-2.25, 2.25, 16.47], [-2.26, 2.26, 19.59], [-0.0, 4.5, 19.64], [-0.06, 4.56, 22.73], [-2.2, 2.2, 22.8], [0.5, 1.75, 36.32], [-0.93, 5.43, 35.72], [-1.21, 3.46, 34.99], [1.59, 2.91, 33.93], [-0.38, 2.63, 33.22], [-0.08, 4.57, 32.44], [0.48, 1.77, 31.48], [-0.94, 5.44, 30.7], [-1.22, 3.48, 29.98], [1.58, 2.92, 28.97], [-0.37, 2.63, 28.22], [-0.08, 4.59, 27.47], [0.45, 1.75, 26.46], [-0.92, 5.42, 25.69], [-1.32, 3.45, 25.15], [-5.12, 2.88, 36.32], [-6.55, 6.55, 35.72], [-6.83, 4.58, 34.99], [-4.03, 4.03, 33.93], [-6.0, 3.75, 33.22], [-5.7, 5.7, 32.44], [-5.14, 2.89, 31.48], [-6.56, 6.56, 30.7], [-6.86, 4.6, 29.95], [-4.08, 4.08, 28.99], [-6.01, 3.75, 28.2], [-5.71, 5.71, 27.46], [-5.25, 2.95, 26.38], [-6.6, 6.6, 25.77], [-6.91, 4.75, 24.86], [2.75, 4.0, 36.32], [-3.18, 3.18, 35.72], [1.04, 5.71, 34.99], [-0.66, 0.66, 33.93], [1.86, 4.88, 33.22], [-2.33, 2.32, 32.44], [2.73, 4.02, 31.48], [-3.19, 3.19, 30.7], [1.01, 5.72, 29.98], [-0.66, 0.66, 28.97], [1.87, 4.87, 28.23], [-2.37, 2.37, 27.59], [2.74, 4.04, 26.46], [-3.27, 3.28, 25.88], [1.05, 5.83, 25.15], [-2.88, 5.12, 36.32], [-4.3, 8.8, 35.72], [-4.59, 6.83, 34.99], [-1.79, 6.28, 33.93], [-3.76, 6.0, 33.22], [-3.45, 7.94, 32.44], [-2.89, 5.14, 31.48], [-4.31, 8.81, 30.7], [-4.6, 6.86, 29.95], [-1.81, 6.3, 28.96], [-3.75, 6.01, 28.19], [-3.45, 7.95, 27.39], [-2.95, 5.25, 26.37], [-4.34, 8.83, 25.68], [-4.76, 6.91, 24.86]], "relaxed_positions_A": [[-2.24, 6.74, 7.04], [-4.49, 4.5, 6.88], [-4.49, 4.5, 10.08], [-2.25, 6.75, 10.13], [-2.25, 6.75, 13.29], [-4.5, 4.5, 13.29], [-4.5, 4.5, 16.47], [-2.25, 6.75, 16.47], [-2.28, 6.78, 19.69], [-4.47, 4.47, 19.71], [-4.36, 4.36, 23.05], [-2.37, 6.87, 22.94], [-6.74, 6.74, 7.04], [-8.99, 4.5, 6.88], [-8.99, 4.5, 10.08], [-6.74, 6.75, 10.13], [2.25, 2.25, 13.29], [0.0, 0.0, 13.29], [0.0, 0.0, 16.47], [2.25, 2.25, 16.47], [-6.71, 6.71, 19.6], [-0.02, 0.01, 19.58], [-0.07, 0.06, 22.71], [-6.7, 6.7, 22.73], [-2.24, 2.25, 7.04], [0.0, 4.5, 6.88], [0.01, 4.5, 10.08], [-2.25, 2.25, 10.13], [-2.25, 2.25, 13.29], [0.0, 4.5, 13.29], [0.0, 4.5, 16.47], [-2.25, 2.25, 16.47], [-2.26, 2.26, 19.59], [-0.0, 4.5, 19.63], [-0.05, 4.54, 22.72], [-2.2, 2.2, 22.77], [0.48, 1.77, 36.35], [-0.95, 5.44, 35.76], [-1.23, 3.48, 35.03], [1.57, 2.93, 33.96], [-0.4, 2.65, 33.25], [-0.1, 4.59, 32.47], [0.46, 1.78, 31.51], [-0.96, 5.45, 30.73], [-1.26, 3.52, 29.98], [1.56, 2.94, 29.0], [-0.4, 2.64, 28.26], [-0.07, 4.57, 27.45], [0.48, 1.73, 26.53], [-0.92, 5.42, 25.68], [-1.29, 3.43, 25.17], [-5.14, 2.89, 36.35], [-6.57, 6.57, 35.76], [-6.85, 4.6, 35.03], [-4.05, 4.05, 33.96], [-6.02, 3.77, 33.25], [-5.72, 5.71, 32.47], [-5.16, 2.91, 31.51], [-6.58, 6.58, 30.73], [-6.89, 4.64, 29.95], [-4.1, 4.1, 29.03], [-6.02, 3.76, 28.23], [-5.68, 5.68, 27.41], [-5.2, 2.91, 26.44], [-6.61, 6.61, 25.76], [-6.93, 4.75, 24.86], [2.73, 4.02, 36.35], [-3.2, 3.19, 35.76], [1.02, 5.73, 35.03], [-0.68, 0.68, 33.96], [1.84, 4.89, 33.25], [-2.35, 2.34, 32.47], [2.71, 4.03, 31.51], [-3.21, 3.21, 30.73], [0.98, 5.75, 29.98], [-0.69, 0.69, 29.01], [1.85, 4.9, 28.26], [-2.38, 2.38, 27.58], [2.76, 4.01, 26.54], [-3.26, 3.26, 25.84], [1.07, 5.79, 25.17], [-2.9, 5.14, 36.35], [-4.32, 8.81, 35.76], [-4.61, 6.85, 35.03], [-1.81, 6.3, 33.96], [-3.78, 6.02, 33.25], [-3.47, 7.96, 32.47], [-2.91, 5.16, 31.51], [-4.33, 8.83, 30.73], [-4.64, 6.89, 29.95], [-1.83, 6.32, 28.99], [-3.77, 6.02, 28.23], [-3.44, 7.94, 27.37], [-2.91, 5.21, 26.44], [-4.35, 8.84, 25.69], [-4.75, 6.92, 24.87]], "largest_force_eV_per_A": 0.015}, "run_times": ["structure search with the learned potential PET-MAD and D3 (96 atoms): 140 s on 16 vCPUs (AMD EPYC).", "r²SCAN+rVV10 potentials and edges of a bulk crystal in our DFT code (2 atoms): 4 s on 16 vCPUs (AMD EPYC).", "HSE06 band edges of a bulk crystal in our DFT code (2 atoms): 4 s on 16 vCPUs (AMD EPYC).", "r²SCAN+rVV10 relaxation of a slab in our DFT code, 3 runs (36 to 96 atoms): 38 to 397 s each on 16 vCPUs (AMD EPYC).", "r²SCAN+rVV10 single point of a slab in our DFT code, 3 runs (36 to 96 atoms): 41 to 278 s each on 16 vCPUs (AMD EPYC)."]}